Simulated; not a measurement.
{"formula": "Bi(HF)(BF4)2F", "space_group": "P2_1/m", "property": "band gap", "method": {"name": "HSE06, without phonons or spin–orbit coupling, but for the values that name the coupling", "program": "dft", "known_error": "In our tests on 56 compounds of Tl, Pb or Bi, HSE06 without spin–orbit coupling missed the measured gap by 0.5 eV on average, and was usually too wide."}, "notes": ["The change that spin–orbit coupling makes to the gap is from HSE06 made self-consistent with it.", "In our tests on 16 gaps under 4 eV, HSE06 with the coupling was 0.2 eV narrower than measured on average, and it can be 1 eV narrower in an ionic crystal.", "Coordinates of k are in the reciprocal axes of the conventional cell."], "values": {"band_gap_eV": 7.69, "gap_type": "direct", "valence_top_at": "zone-boundary point k = (0.5, 0, −0.5)", "conduction_bottom_at": "zone-boundary point k = (0.5, 0, −0.5)", "least_direct_gap_eV": 7.69, "band_gap_with_spin_orbit_eV": 5.92, "gap_type_with_spin_orbit": "indirect, but nearly direct", "least_direct_gap_with_spin_orbit_eV": 5.94}, "structure": {"cell": {"a": 6.891, "b": 5.841, "c": 8.665, "beta": 111.12}, "sites": [["Bi", "2e", 0.2227, 0.25, 0.1532], ["B", "2e", 0.4234, 0.25, 0.8118], ["B", "2e", 0.751, 0.25, 0.5477], ["H", "2e", 0.929, 0.25, 0.3451], ["F", "2a", 0, 0, 0], ["F", "2e", 0.2652, 0.25, 0.8819], ["F", "2e", 0.3417, 0.25, 0.6447], ["F", "2e", 0.5785, 0.25, 0.4028], ["F", "2e", 0.9329, 0.25, 0.5097], ["F", "2e", 0.9212, 0.25, 0.23], ["F", "4f", 0.2469, 0.5546, 0.3573], ["F", "4f", 0.4497, 0.555, 0.1269]], "relaxed_in": "r²SCAN+rVV10", "starting_structure": "a guess, made by putting other elements into another crystal's structure, and relaxing or resizing it with learned potentials"}, "ground_state": {"method": "r²SCAN+rVV10", "program": "dft", "energy_above_hull_meV_per_atom": 0, "band_gap_eV": 6.71, "band_gap_with_spin_orbit_eV": 4.96, "magnetic_order": "none"}, "run_times": {"this_property": ["HSE06 single point with band energies, 2 runs (28 atoms): 18 s (12 k-points, bands at 2 k-points) and 33 s (24 k-points, bands at 5 k-points) on 16 vCPUs (Intel Xeon).", "HSE06+SOC single point with band energies (28 atoms, 12 k-points, bands at 2 k-points): 2.1 min on 32 vCPUs (Intel Xeon).", "Together these used 82 vCPU-minutes."]}}